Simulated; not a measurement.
{"material": "P6₃/mmc BN(0001) on P4/nmm Ba₂OTe(001)", "family": "junctions of semiconductors and insulators", "design": {"substrate": "Ba2OTe", "film": "BN", "fit": 1}, "method": "One abrupt interface between two stoichiometric slabs in vacuum, at 0 K, with the film strained to the substrate. Indices are on the axes of each space group's standard setting. Each crystal was relaxed beforehand in r²SCAN+rVV10 in VASP. The learned potential PET-MAD ranked its faces and endings, and with D3 chose the arrangement, and but for magnetic metals and some other magnets set the film's thinning and inner displacements and each slab's far face, which DFT holds as they are. r²SCAN+rVV10 in our DFT code (PAW, 480 eV, dipole correction) relaxed up to 6 Å on each side of the interface, and the same atoms of each slab alone, for up to three pairs of endings. The values are those of the pair with the highest work of separation less the cost of its two cuts, which is the potential's less what the bare slabs gain in DFT. Band edges are those of the unstrained bulk crystals in HSE06, plus any spin–orbit shift from r²SCAN in VASP, lined up by the atoms' potentials in each slab's middle, and followed to the interface along any field there.", "check_against_measurements": {"summary": "The valence offsets were compared with published measurements on 103 pairs, whatever face was measured, and the conduction offsets on 40, many of them derived from measured gaps. They were 0.91 and 0.93 eV off (root mean square). Half of the valence offsets were within 0.38 eV, but 19 missed by over 1 eV, and the worst by 3.9 eV. Sorted afterwards, those with a face that is said to be made neutral by a partly filled plane, or with a warning of a field, did no better than predicting no change, and those with a gap of over 6 eV were about 1.2 eV off. The work and the dipole are unchecked. About a fifth of the library was added after this comparison: most of its magnets, ordered alloys and semimetals, every crystal of over 24 atoms, and those with Pr, Nd or a noble gas.", "properties": {"valence offset": {"bar": "missed, with a mean error in a change of 0.92 eV, against a bar of 0.35 and 1.76 for predicting no change", "least_change_taken_as_resolved": "0.95 eV"}, "conduction offset": {"bar": "missed, with a mean error in a change of 0.70 eV, against a bar of 0.35 and 1.42 for predicting no change", "least_change_taken_as_resolved": "0.95 eV"}}}, "warnings": ["Nothing tests how far the two crystals would react in time, or whether this interface could be grown. Other faces, endings or oxygen contents can give very different values."], "substrate": {"formula": "Ba2OTe", "space_group": "P4/nmm", "lattice_lengths_A": [5.042, 5.042, 9.982], "face": "(001)", "cells_in_the_ending": 1, "outer_planes_before_relaxing": "Ba, Te at 0.4 Å, O at 2.4 Å", "on_the_relaxed_bare_face": "each element's outermost atom lies at a depth of 0.0 Å for Ba, 0.3 Å for Te and 2.4 Å for O", "hse06_gap_eV": 2.42, "r2scan_rvv10_gap_without_spin_orbit_coupling_eV": 2.1, "spin_orbit_coupling_included": true, "bare_ionisation_energy_eV": 4.45, "bare_electron_affinity_eV": 2.03}, "film": {"formula": "BN", "space_group": "P6_3/mmc", "lattice_lengths_A": [2.502, 2.502, 6.471], "face": "(0001)", "cells_in_the_ending": 1, "outer_planes_before_relaxing": "BN, BN at 3.2 Å", "on_the_relaxed_bare_face": "each element's outermost atom lies at a depth of 0.0 Å for B and 0.0 Å for N", "note": "The lattice lengths are the unstrained crystal's, and the bare levels the strained film's.", "hse06_gap_eV": 5.52, "r2scan_rvv10_gap_without_spin_orbit_coupling_eV": 4.72, "spin_orbit_coupling_included": false, "bare_ionisation_energy_eV": 6.66, "bare_electron_affinity_eV": 1.14}, "fit": "14 cells of BN(0001) on 3 of Ba₂OTe(001), with [11-20] along [100], in 76.3 Å² and 216 atoms; the film is strained by +4.5% and −3.9% in the plane and +0.6% along its normal", "values": {"valence_offset_eV": -2.61, "conduction_offset_eV": 0.49, "work_of_separation_J_per_m2": 0.31, "shortest_distance_across_A": 3.51, "interface_dipole_eV": -0.4, "alignment": "straddling (type I), with the lower conduction edge in Ba₂OTe and the higher valence edge in Ba₂OTe"}, "standard_errors": {}, "definitions": {"valence_offset_eV": "The film's valence edge less the substrate's.", "conduction_offset_eV": "The film's conduction edge less the substrate's.", "work_of_separation_J_per_m2": "The energy to part the interface into two relaxed slabs, with the film still strained.", "shortest_distance_across_A": "The shortest distance between an atom of the substrate and one of the film.", "interface_dipole_eV": "How far joining raises the film's levels against the substrate's, from where a common vacuum level puts them."}, "search": ["the learned potential PET-MAD, with D3's dispersion, relaxed 32 placings, and has a work of separation of 0.23 J/m² for this one", "Ba₂OTe ends, before relaxing and in one cell of its face, in Ba, Te at 0.4 Å, O at 2.4 Å", "BN ends, before relaxing and in one cell of its face, in BN, BN at 3.2 Å"], "other_endings": [], "bonding": "shortest distance across 3.51 Å (N–Ba, the film's atom first); contacts within 1.17 times their covalent radii and 0.7 Å of both atoms' shortest: none", "structure": {"cell_A": [[5.042, 0.0, 0.0], [0.0, 15.125, 0.0], [0.0, 0.0, 50.4]], "symbols": "Ba Te O Ba Ba O Te Ba Ba Te O Ba Ba O Te Ba Ba Te O Ba Ba O Te Ba Ba Te O Ba Ba O Te Ba Ba Te O Ba Ba O Te Ba Ba Te O Ba Ba O Te Ba B N B N B N B N B N B N B N B N B N B N B N B N B N B N B N B N B N B N B N B N B N B N B N B N B N B N B N B N B N B N B N B N B N B N B N B N B N B N B N B N B N B N B N B N B N B N B N B N B N B N B N B N B N B N B N B N B N B N B N B N B N B N B N B N B N B N B N B N B N B N B N B N B N B N B N B N B N B N B N B N B N B N B N B N", "substrate_atoms": 48, "positions_from_the_learned_potential_A": [[0.0, 2.52, 6.84], [2.52, 0.0, 7.16], [0.0, 2.53, 9.22], [5.04, 15.13, 10.12], [2.51, 2.52, 10.12], [2.52, 0.0, 11.0], [0.0, 2.52, 13.08], [2.52, 0.0, 13.44], [0.0, 2.52, 16.75], [2.52, 0.0, 17.11], [0.0, 2.52, 19.19], [5.04, 15.12, 20.09], [2.52, 2.52, 20.09], [2.51, 15.12, 20.97], [5.03, 2.51, 23.03], [2.51, 15.12, 23.36], [0.0, 7.57, 6.84], [2.52, 5.04, 7.16], [0.0, 7.57, 9.22], [5.04, 5.04, 10.12], [2.51, 7.56, 10.12], [2.52, 5.04, 11.0], [0.0, 7.56, 13.08], [2.52, 5.04, 13.44], [0.0, 7.56, 16.75], [2.52, 5.04, 17.11], [0.0, 7.56, 19.19], [5.04, 5.04, 20.1], [2.52, 7.57, 20.1], [2.52, 5.04, 20.99], [5.04, 7.57, 23.05], [2.51, 5.04, 23.38], [0.0, 12.61, 6.84], [2.52, 10.09, 7.16], [0.0, 12.61, 9.22], [5.04, 10.08, 10.12], [2.51, 12.6, 10.12], [2.52, 10.08, 11.0], [0.0, 12.6, 13.08], [2.52, 10.08, 13.44], [0.0, 12.6, 16.75], [2.52, 10.08, 17.11], [0.0, 12.6, 19.19], [5.04, 10.08, 20.1], [2.52, 12.6, 20.09], [2.52, 10.08, 20.99], [5.04, 12.6, 22.98], [2.53, 10.09, 23.38], [0.56, 5.47, 43.56], [4.38, 4.75, 43.56], [4.42, 4.76, 40.21], [0.61, 5.48, 40.21], [0.58, 5.47, 36.85], [4.4, 4.75, 36.85], [4.4, 4.75, 33.59], [0.59, 5.47, 33.59], [0.57, 5.45, 30.23], [4.39, 4.72, 30.23], [4.46, 4.72, 26.9], [0.64, 5.45, 26.89], [1.64, 7.63, 43.56], [0.42, 6.91, 43.56], [0.46, 6.92, 40.21], [1.69, 7.64, 40.21], [1.66, 7.63, 36.85], [0.43, 6.91, 36.85], [0.44, 6.91, 33.59], [1.67, 7.63, 33.59], [1.65, 7.61, 30.24], [0.43, 6.89, 30.23], [0.49, 6.89, 26.9], [1.72, 7.61, 26.9], [2.72, 9.79, 43.56], [1.5, 9.07, 43.56], [1.54, 9.08, 40.21], [2.77, 9.8, 40.21], [2.74, 9.79, 36.85], [1.52, 9.07, 36.85], [1.52, 9.07, 33.59], [2.75, 9.8, 33.59], [2.73, 9.77, 30.24], [1.51, 9.05, 30.24], [1.57, 9.04, 26.9], [2.8, 9.77, 26.88], [3.08, 5.47, 43.56], [1.86, 4.75, 43.56], [1.9, 4.76, 40.21], [3.13, 5.48, 40.21], [3.1, 5.47, 36.85], [1.88, 4.75, 36.85], [1.88, 4.75, 33.59], [3.11, 5.47, 33.59], [3.09, 5.45, 30.24], [1.87, 4.72, 30.23], [1.93, 4.72, 26.9], [3.16, 5.45, 26.87], [4.16, 7.63, 43.56], [2.94, 6.91, 43.56], [2.98, 6.92, 40.21], [4.21, 7.64, 40.21], [4.18, 7.63, 36.85], [2.96, 6.91, 36.85], [2.96, 6.91, 33.59], [4.19, 7.63, 33.59], [4.17, 7.61, 30.24], [2.95, 6.89, 30.24], [3.02, 6.89, 26.91], [4.24, 7.61, 26.94], [0.2, 9.79, 43.56], [4.02, 9.07, 43.56], [4.06, 9.08, 40.21], [0.25, 9.8, 40.21], [0.22, 9.79, 36.85], [4.04, 9.07, 36.85], [4.04, 9.07, 33.59], [0.22, 9.8, 33.59], [0.21, 9.77, 30.24], [4.03, 9.05, 30.24], [4.1, 9.04, 26.91], [0.28, 9.77, 26.89], [1.28, 11.96, 43.56], [0.06, 11.23, 43.56], [0.1, 11.24, 40.21], [1.33, 11.96, 40.21], [1.3, 11.95, 36.85], [0.07, 11.23, 36.85], [0.08, 11.23, 33.59], [1.31, 11.96, 33.59], [1.29, 11.93, 30.24], [0.07, 11.21, 30.23], [0.13, 11.21, 26.93], [1.36, 11.93, 26.94], [2.36, 14.12, 43.56], [1.14, 13.39, 43.56], [1.18, 13.4, 40.21], [2.41, 14.12, 40.21], [2.38, 14.11, 36.85], [1.16, 13.39, 36.85], [1.16, 13.4, 33.59], [2.39, 14.12, 33.59], [2.37, 14.09, 30.23], [1.15, 13.37, 30.23], [1.21, 13.36, 26.92], [2.43, 14.09, 26.9], [3.8, 11.96, 43.56], [2.58, 11.23, 43.56], [2.62, 11.24, 40.21], [3.85, 11.96, 40.21], [3.82, 11.95, 36.85], [2.6, 11.23, 36.85], [2.6, 11.23, 33.59], [3.83, 11.96, 33.59], [3.81, 11.93, 30.23], [2.59, 11.21, 30.23], [2.65, 11.21, 26.93], [3.88, 11.93, 26.94], [4.88, 14.12, 43.56], [3.66, 13.39, 43.56], [3.7, 13.4, 40.21], [4.93, 14.12, 40.21], [4.9, 14.11, 36.85], [3.68, 13.39, 36.85], [3.68, 13.4, 33.59], [4.91, 14.12, 33.59], [4.89, 14.09, 30.23], [3.67, 13.37, 30.23], [3.74, 13.37, 26.92], [4.96, 14.09, 26.92], [0.92, 1.15, 43.56], [4.74, 0.43, 43.56], [4.78, 0.44, 40.21], [0.97, 1.16, 40.21], [0.94, 1.15, 36.85], [4.76, 0.43, 36.85], [4.76, 0.43, 33.59], [0.95, 1.15, 33.59], [0.93, 1.13, 30.23], [4.75, 0.4, 30.22], [4.82, 0.4, 26.93], [1.0, 1.12, 26.93], [2.0, 3.31, 43.56], [0.78, 2.59, 43.56], [0.82, 2.6, 40.21], [2.05, 3.32, 40.21], [2.02, 3.31, 36.85], [0.8, 2.59, 36.85], [0.8, 2.59, 33.59], [2.03, 3.31, 33.59], [2.01, 3.29, 30.23], [0.79, 2.56, 30.22], [0.85, 2.56, 26.91], [2.07, 3.29, 26.89], [3.44, 1.15, 43.56], [2.22, 0.43, 43.56], [2.26, 0.44, 40.21], [3.49, 1.16, 40.21], [3.46, 1.15, 36.85], [2.24, 0.43, 36.85], [2.24, 0.43, 33.59], [3.47, 1.15, 33.59], [3.45, 1.13, 30.23], [2.23, 0.4, 30.22], [2.29, 0.4, 26.93], [3.52, 1.12, 26.91], [4.52, 3.31, 43.56], [3.3, 2.59, 43.56], [3.34, 2.6, 40.21], [4.57, 3.32, 40.21], [4.54, 3.31, 36.85], [3.32, 2.59, 36.85], [3.32, 2.59, 33.59], [4.55, 3.31, 33.59], [4.53, 3.29, 30.23], [3.31, 2.56, 30.22], [3.38, 2.57, 26.92], [4.59, 3.29, 26.92]], "relaxed_positions_A": [[0.0, 2.52, 6.84], [2.52, 0.0, 7.16], [0.0, 2.53, 9.22], [5.04, 15.13, 10.12], [2.51, 2.52, 10.12], [2.52, 0.0, 11.0], [0.0, 2.52, 13.08], [2.52, 0.0, 13.44], [0.0, 2.52, 16.75], [2.52, 0.0, 17.11], [0.0, 2.52, 19.19], [5.03, 15.13, 20.1], [2.51, 2.53, 20.09], [2.5, 15.14, 21.01], [5.02, 2.53, 23.05], [2.5, 15.15, 23.39], [0.0, 7.57, 6.84], [2.52, 5.04, 7.16], [0.0, 7.57, 9.22], [5.04, 5.04, 10.12], [2.51, 7.56, 10.12], [2.52, 5.04, 11.0], [0.0, 7.56, 13.08], [2.52, 5.04, 13.44], [0.0, 7.56, 16.75], [2.52, 5.04, 17.11], [0.0, 7.56, 19.19], [5.03, 5.05, 20.09], [2.51, 7.57, 20.09], [2.5, 5.05, 21.0], [5.01, 7.58, 23.06], [2.48, 5.05, 23.39], [0.0, 12.61, 6.84], [2.52, 10.09, 7.16], [0.0, 12.61, 9.22], [5.04, 10.08, 10.12], [2.51, 12.6, 10.12], [2.52, 10.08, 11.0], [0.0, 12.6, 13.08], [2.52, 10.08, 13.44], [0.0, 12.6, 16.75], [2.52, 10.08, 17.11], [0.0, 12.6, 19.19], [5.03, 10.09, 20.09], [2.51, 12.61, 20.09], [2.5, 10.09, 21.0], [5.02, 12.62, 23.05], [2.49, 10.1, 23.39], [0.66, 5.47, 43.39], [4.48, 4.74, 43.39], [4.53, 4.75, 40.03], [0.71, 5.47, 40.03], [0.68, 5.47, 36.67], [4.5, 4.74, 36.67], [4.5, 4.75, 33.42], [0.69, 5.47, 33.42], [0.55, 5.45, 30.16], [4.37, 4.73, 30.16], [4.5, 4.72, 26.88], [0.68, 5.44, 26.87], [1.74, 7.63, 43.39], [0.52, 6.91, 43.39], [0.56, 6.91, 40.03], [1.79, 7.63, 40.03], [1.76, 7.63, 36.67], [0.54, 6.9, 36.67], [0.54, 6.91, 33.42], [1.77, 7.63, 33.42], [1.63, 7.62, 30.16], [0.41, 6.89, 30.17], [0.53, 6.89, 26.88], [1.76, 7.61, 26.9], [2.82, 9.79, 43.39], [1.6, 9.07, 43.39], [1.64, 9.07, 40.03], [2.87, 9.79, 40.03], [2.84, 9.79, 36.67], [1.62, 9.07, 36.67], [1.62, 9.07, 33.42], [2.85, 9.79, 33.42], [2.71, 9.78, 30.17], [1.49, 9.05, 30.17], [1.61, 9.04, 26.89], [2.84, 9.76, 26.86], [3.18, 5.47, 43.39], [1.96, 4.74, 43.39], [2.0, 4.75, 40.03], [3.23, 5.47, 40.03], [3.2, 5.47, 36.67], [1.98, 4.74, 36.67], [1.98, 4.75, 33.42], [3.21, 5.47, 33.42], [3.07, 5.46, 30.16], [1.85, 4.73, 30.16], [1.98, 4.72, 26.88], [3.2, 5.45, 26.86], [4.26, 7.63, 43.39], [3.04, 6.91, 43.39], [3.08, 6.91, 40.03], [4.31, 7.63, 40.03], [4.28, 7.63, 36.67], [3.06, 6.9, 36.67], [3.06, 6.91, 33.42], [4.29, 7.63, 33.42], [4.15, 7.62, 30.17], [2.93, 6.89, 30.17], [3.06, 6.89, 26.9], [4.28, 7.61, 26.93], [0.3, 9.79, 43.39], [4.12, 9.07, 43.39], [4.16, 9.07, 40.03], [0.35, 9.79, 40.03], [0.32, 9.79, 36.67], [4.14, 9.07, 36.67], [4.14, 9.07, 33.42], [0.33, 9.79, 33.42], [0.19, 9.78, 30.17], [4.01, 9.05, 30.17], [4.14, 9.04, 26.89], [0.32, 9.77, 26.88], [1.38, 11.95, 43.39], [0.16, 11.23, 43.39], [0.2, 11.23, 40.03], [1.43, 11.96, 40.03], [1.4, 11.95, 36.67], [0.18, 11.23, 36.67], [0.18, 11.23, 33.42], [1.41, 11.95, 33.42], [1.27, 11.94, 30.17], [0.05, 11.22, 30.17], [0.17, 11.21, 26.89], [1.4, 11.93, 26.9], [2.46, 14.11, 43.39], [1.24, 13.39, 43.39], [1.28, 13.39, 40.03], [2.51, 14.12, 40.03], [2.48, 14.11, 36.67], [1.26, 13.39, 36.67], [1.26, 13.39, 33.42], [2.49, 14.11, 33.42], [2.35, 14.1, 30.16], [1.13, 13.38, 30.16], [1.25, 13.36, 26.87], [2.48, 14.09, 26.84], [3.9, 11.95, 43.39], [2.68, 11.23, 43.39], [2.72, 11.23, 40.03], [3.95, 11.96, 40.03], [3.92, 11.95, 36.67], [2.7, 11.23, 36.67], [2.7, 11.23, 33.42], [3.93, 11.95, 33.42], [3.8, 11.94, 30.17], [2.57, 11.22, 30.17], [2.69, 11.21, 26.9], [3.91, 11.93, 26.91], [4.98, 14.11, 43.39], [3.76, 13.39, 43.39], [3.8, 13.39, 40.03], [5.03, 14.12, 40.03], [5.0, 14.11, 36.67], [3.78, 13.39, 36.67], [3.78, 13.39, 33.42], [5.01, 14.11, 33.42], [4.87, 14.1, 30.16], [3.65, 13.38, 30.16], [3.78, 13.36, 26.87], [5.0, 14.09, 26.88], [1.02, 1.15, 43.39], [4.84, 0.42, 43.39], [4.89, 0.43, 40.03], [1.07, 1.15, 40.03], [1.04, 1.14, 36.67], [4.86, 0.42, 36.67], [4.86, 0.42, 33.42], [1.05, 1.15, 33.42], [0.91, 1.13, 30.16], [4.73, 0.41, 30.16], [4.86, 0.4, 26.87], [1.04, 1.12, 26.87], [2.1, 3.31, 43.39], [0.88, 2.58, 43.39], [0.92, 2.59, 40.03], [2.15, 3.31, 40.03], [2.12, 3.3, 36.67], [0.9, 2.58, 36.67], [0.9, 2.58, 33.42], [2.13, 3.31, 33.42], [1.99, 3.3, 30.16], [0.77, 2.57, 30.16], [0.89, 2.57, 26.86], [2.12, 3.29, 26.86], [3.54, 1.15, 43.39], [2.32, 0.42, 43.39], [2.36, 0.43, 40.03], [3.59, 1.15, 40.03], [3.56, 1.14, 36.67], [2.34, 0.42, 36.67], [2.34, 0.42, 33.42], [3.57, 1.15, 33.42], [3.43, 1.14, 30.16], [2.21, 0.41, 30.16], [2.33, 0.41, 26.88], [3.56, 1.12, 26.86], [4.62, 3.31, 43.39], [3.4, 2.58, 43.39], [3.44, 2.59, 40.03], [4.67, 3.31, 40.03], [4.64, 3.3, 36.67], [3.42, 2.58, 36.67], [3.42, 2.58, 33.42], [4.65, 3.31, 33.42], [4.52, 3.29, 30.16], [3.29, 2.57, 30.16], [3.42, 2.57, 26.87], [4.64, 3.29, 26.91]], "largest_force_eV_per_A": 0.152}, "run_times": ["structure search with the learned potential PET-MAD and D3 (216 atoms): 1,011 s on 16 vCPUs (AMD EPYC).", "r²SCAN+rVV10 potentials and edges of a bulk crystal in our DFT code, 2 runs (4 to 8 atoms): 3 to 6 s each on 16 vCPUs (AMD EPYC).", "HSE06 band edges of a bulk crystal in our DFT code, 2 runs (4 to 8 atoms): 4 to 8 s each on 16 vCPUs (AMD EPYC).", "r²SCAN+rVV10 relaxation of a slab in our DFT code, 3 runs (48 to 216 atoms): 44 to 1,348 s each on 16 vCPUs (AMD EPYC).", "r²SCAN+rVV10 single point of a slab in our DFT code, 3 runs (48 to 216 atoms): 27 to 163 s each on 16 vCPUs (AMD EPYC)."]}